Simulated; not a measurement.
{"formula": "GdAg6O8Cl", "space_group": "Fm-3m", "property": "Bader charges", "method": {"name": "r²SCAN, with Bader's analysis of the density", "program": "our DFT code", "known_error": "In our tests on over 100 crystals, our DFT code's and VASP's mean charges of an element differed by 0.01 e in the median, and by about 0.3 e at most, in perchlorates, where our DFT code's match a calculation with all the electrons."}, "notes": ["A Bader charge is not an oxidation state: in a salt it's usually smaller, and in an alloy it also counts how the atoms share the space.", "Our own script averages the atoms' charges, and gives any maximum of the density on a bond between two like atoms of a non-metal or metalloid to those atoms.", "Electrons between the atoms, as in an electride, count as an atom's unless the density has a maximum there.", "The remaining notes are on the crystal's structure and ground state.", "Without a U, r²SCAN can turn an insulating oxide or halide with moments into a metal.", "r²SCAN can choose the wrong magnetic order in a metal."], "caution": "The crystal's structure or ground state is in some doubt; see the notes after the results.", "values": {"mean_charges_e": {"Ag": 1.05, "Gd": 2.22, "Cl": -0.76, "O": -0.97}, "mean_basin_volumes_Å3": {"Ag": 17.0, "Gd": 14.1, "Cl": 32.8, "O": 12.0}}, "structure": {"cell": {"a": 9.927}, "sites": [["Ag", "24d", 0, 0.25, 0.25], ["Gd", "4a", 0, 0, 0], ["Cl", "4b", 0.5, 0.5, 0.5], ["O", "32f", 0.1403, 0.1403, 0.1403]], "relaxed_in": "r²SCAN", "starting_structure": "a guess, made by putting other elements into another crystal's structure, and relaxing or resizing it with learned potentials"}, "ground_state": {"method": "r²SCAN", "program": "our DFT code", "energy_above_hull_meV_per_atom": 0, "magnetic_order": "ferromagnetic", "kind_of_order_is_decided_in_this_method": false}, "notes_on_the_results": {"notes": ["The remaining notes are on the crystal's structure and ground state.", "The magnetic order is undecided, since the lowest states are too close to rank with confidence."]}, "run_times": {"this_property": ["Our DFT code, r²SCAN single point with Bader charges (16 atoms, 8×8×8 k-mesh, spin-polarised): 33 s on 16 vCPUs (Intel Xeon)."]}}